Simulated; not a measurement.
{"material": "R-3m RbHoSe₂(0001) on P4₂/nmc ZrO₂(101)", "family": "junctions of semiconductors and insulators", "design": {"substrate": "ZrO2 P4_2/nmc", "film": "RbHoSe2", "fit": 1}, "method": "One abrupt interface between two stoichiometric slabs in vacuum, at 0 K, with the film strained to the substrate. Each crystal was relaxed beforehand in r²SCAN+rVV10 in VASP. The learned potential PET-MAD ranked its faces and endings, and with D3 chose the arrangement, and but for a ferromagnet set the film's thinning and inner displacements and each slab's far face, which DFT holds as they are. r²SCAN+rVV10 in our DFT code (PAW, 480 eV, dipole correction) relaxed up to 6 Å on each side of the interface, and the same atoms of each slab alone, for up to three pairs of endings. The values are those of the pair with the highest work of separation less what its two cuts cost in the potential. Band edges are those of the unstrained bulk crystals in HSE06, plus any spin–orbit shift from r²SCAN in VASP, lined up by the atoms' potentials in each slab's middle, and followed to the interface along any field there.", "check_against_measurements": {"summary": "The valence offsets were compared with published measurements on 103 pairs, whatever face was measured, and the conduction offsets on 40, many of them derived from measured gaps. They were 0.91 and 0.93 eV off (root mean square). Half of the valence offsets were within 0.38 eV, but 19 missed by over 1 eV, and the worst by 3.9 eV. Sorted afterwards, those with a face that is said to be made neutral by a partly filled plane, or with a warning of a field, did no better than predicting no change, and those with a gap of over 6 eV were about 1.2 eV off. The work and the dipole are unchecked. About a fifth of the library was added after this comparison: most of its magnets, ordered alloys and semimetals, every crystal of over 24 atoms, and those with Pr, Nd or a noble gas.", "properties": {"valence offset": {"bar": "missed, with a mean error in a change of 0.92 eV, against a bar of 0.35 and 1.76 for predicting no change", "least_change_taken_as_resolved": "0.95 eV"}, "conduction offset": {"bar": "missed, with a mean error in a change of 0.70 eV, against a bar of 0.35 and 1.42 for predicting no change", "least_change_taken_as_resolved": "0.95 eV"}}}, "known_limit": "Where our DFT code holds a lanthanide's 4f shell in the core, it uses pslibrary's PAW files with an added f projector. That projector was set by agreement with VASP, so a repeat in VASP isn't wholly independent.", "warnings": ["RbHoSe₂'s bare levels, and so the dipole, are those of its partly filled plane, and may be far from a real surface's.", "The 4f electrons of Ho are held in the core, as for a trivalent atom.", "Nothing tests whether the two crystals would react, or whether this interface could be grown. Other faces, endings or oxygen contents can give very different values."], "caution": "Some of these results are doubtful; see the notes after them.", "substrate": {"formula": "ZrO2", "space_group": "P4_2/nmc", "lattice_lengths_A": [3.596, 3.596, 5.201], "face": "(101)", "cells_in_the_ending": 1, "outer_planes_before_relaxing": "O₂, Zr₂ at 0.9 Å, O₂ at 1.6 Å, O₂ at 3.1 Å", "hse06_gap_eV": 5.69, "spin_orbit_coupling_included": true, "bare_ionisation_energy_eV": 8.26, "bare_electron_affinity_eV": 2.57}, "film": {"formula": "RbHoSe2", "space_group": "R-3m", "lattice_lengths_A": [4.176, 4.176, 23.696], "face": "(0001)", "cells_in_the_ending": 2, "outer_planes_before_relaxing": "Rb, Se₂ at 2.4 Å", "hse06_gap_eV": 2.56, "spin_orbit_coupling_included": true, "bare_ionisation_energy_eV": 1.87, "bare_electron_affinity_eV": -0.7}, "fit": "6 cells of RbHoSe₂(0001) on 4 of ZrO₂(101), with [1-100] along [1-1-1], in 90.9 Å² and 240 atoms; the film is strained by +0.9% and −0.6% in the plane and −0.6% along its normal", "values": {"valence_offset_eV": 5.31, "conduction_offset_eV": 2.18, "work_of_separation_J_per_m2": 0.2, "shortest_distance_across_A": 3.09, "interface_dipole_eV": -1.09, "alignment": "staggered (type II), with the lower conduction edge in ZrO₂ and the higher valence edge in RbHoSe₂"}, "standard_errors": {"valence_offset_eV": 0.2, "conduction_offset_eV": 0.2}, "definitions": {"valence_offset_eV": "The film's valence edge less the substrate's.", "conduction_offset_eV": "The film's conduction edge less the substrate's.", "work_of_separation_J_per_m2": "The energy to part the interface into two relaxed slabs, with the film still strained.", "shortest_distance_across_A": "The shortest distance between an atom of the substrate and one of the film.", "interface_dipole_eV": "How far joining raises the film's levels against the substrate's, from where a common vacuum level puts them.", "standard_errors": "Rough allowances for tied endings, a field in a slab or charge in r²SCAN's bands. They aren't statistical, and leave out the method's own error."}, "search": ["the learned potential PET-MAD, with D3's dispersion, relaxed 32 placings, and has a work of separation of 0.55 J/m² for this one", "ZrO₂ ends, before relaxing and in one cell of its face, in O₂, Zr₂ at 0.9 Å, O₂ at 1.6 Å, O₂ at 3.1 Å", "RbHoSe₂(0001) is made neutral by a partly filled outer plane, and ends, before relaxing and in 2 cells of its face, in Rb, Se₂ at 2.4 Å", "the potential has no spin, and was given Y in place of Ho"], "other_endings": [], "bonding": "shortest distance across 3.09 Å (Rb–O, the film's atom first); contacts within 1.17 times their covalent radii and 0.7 Å of both atoms' shortest: Rb–O 4.4 per nm² at 3.09–3.33 Å, Rb–Zr 1.1 per nm² at 3.85 Å", "structure": {"cell_A": [[3.596, 6.323, 0.0], [-10.788, 6.323, 0.0], [0.0, 0.0, 60.48]], "symbols": "O O Zr Zr O O O O Zr Zr O O O O Zr Zr O O O O Zr Zr O O O O Zr Zr O O O O Zr Zr O O O O Zr Zr O O O O Zr Zr O O O O Zr Zr O O O O Zr Zr O O O O Zr Zr O O O O Zr Zr O O O O Zr Zr O O O O Zr Zr O O O O Zr Zr O O O O Zr Zr O O O O Zr Zr O O O O Zr Zr O O O O Zr Zr O O O O Zr Zr O O O O Zr Zr O O O O Zr Zr O O O O Zr Zr O O O O Zr Zr O O O O Zr Zr O O O O Zr Zr O O O O Zr Zr O O O O Zr Zr O O Rb Se Se Ho Ho Se Se Rb Rb Se Se Ho Ho Se Se Rb Rb Se Se Ho Ho Se Se Rb Rb Se Se Ho Ho Se Se Rb Rb Se Se Ho Ho Se Se Rb Rb Se Se Ho Ho Se Se Rb Rb Se Se Ho Ho Se Se Rb Rb Se Se Ho Ho Se Se Rb Rb Se Se Ho Ho Se Se Rb", "substrate_atoms": 168, "positions_from_the_learned_potential_A": [[-9.01, 5.76, 7.61], [-7.19, 8.58, 7.83], [-7.17, 10.9, 8.56], [-5.4, 7.64, 8.44], [-5.39, 10.02, 9.13], [-7.2, 6.44, 9.39], [-5.4, 7.86, 10.52], [-7.19, 10.62, 10.79], [-7.19, 6.61, 11.44], [-5.39, 9.74, 11.38], [-8.99, 5.74, 12.01], [-7.19, 8.49, 12.29], [-5.39, 9.93, 13.47], [-7.19, 6.35, 13.77], [-7.19, 8.65, 14.36], [-8.99, 5.49, 14.36], [-5.39, 7.79, 14.95], [-7.19, 10.53, 15.25], [-8.99, 5.66, 16.43], [-7.19, 8.39, 16.73], [-7.19, 10.7, 17.32], [-5.39, 7.53, 17.32], [-5.39, 9.84, 17.91], [-7.19, 12.57, 18.21], [-5.39, 7.7, 19.39], [-7.19, 10.44, 19.68], [-7.19, 6.42, 20.28], [-5.39, 9.58, 20.28], [-8.99, 5.56, 20.87], [-7.19, 8.3, 21.16], [-5.41, 9.7, 22.36], [-7.17, 12.51, 22.69], [-7.14, 8.46, 23.24], [-5.39, 11.58, 23.22], [-5.39, 7.57, 23.92], [-7.15, 10.33, 24.15], [-8.95, 5.53, 25.29], [-7.16, 8.23, 25.73], [-7.19, 10.59, 26.2], [-5.42, 7.06, 26.18], [-5.44, 9.92, 27.04], [-7.22, 12.6, 27.05], [-5.41, 5.76, 7.61], [-3.59, 8.58, 7.83], [-7.17, 4.58, 8.56], [-1.8, 7.64, 8.44], [-5.39, 3.7, 9.13], [-3.6, 6.44, 9.39], [-1.8, 7.86, 10.52], [-7.19, 4.3, 10.79], [-3.59, 6.61, 11.44], [-5.39, 3.41, 11.38], [-5.39, 5.74, 12.01], [-3.6, 8.49, 12.29], [-5.39, 3.61, 13.47], [-3.6, 6.35, 13.77], [-3.6, 8.65, 14.36], [-5.39, 5.49, 14.36], [-1.8, 7.79, 14.95], [-3.6, 10.53, 15.25], [-5.39, 5.66, 16.43], [-3.6, 8.39, 16.73], [-7.19, 4.37, 17.32], [-1.8, 7.53, 17.32], [-5.39, 3.52, 17.91], [-7.19, 6.25, 18.21], [-1.8, 7.7, 19.39], [-3.6, 10.44, 19.68], [-3.6, 6.42, 20.28], [-5.39, 3.26, 20.28], [-5.39, 5.56, 20.87], [-3.6, 8.3, 21.16], [-5.41, 3.39, 22.37], [-7.19, 6.17, 22.68], [-3.63, 8.45, 23.22], [-5.37, 5.28, 23.15], [-1.8, 7.67, 23.94], [-3.7, 10.28, 24.14], [-5.43, 5.32, 25.21], [-3.65, 8.18, 25.78], [-3.65, 10.48, 26.2], [-1.69, 7.48, 26.06], [-5.36, 3.23, 26.89], [-7.02, 5.98, 27.18], [1.78, 5.76, 7.61], [0.0, 2.26, 7.83], [0.02, 4.58, 8.56], [-8.99, 7.64, 8.44], [1.8, 3.7, 9.13], [-0.01, 0.11, 9.39], [-8.99, 7.86, 10.52], [0.0, 4.3, 10.79], [0.0, 0.29, 11.44], [1.8, 3.41, 11.38], [1.8, 5.74, 12.01], [-0.0, 2.17, 12.29], [1.8, 3.61, 13.47], [-0.0, 0.02, 13.77], [-0.0, 2.33, 14.36], [1.8, 5.49, 14.36], [-8.99, 7.79, 14.95], [-0.0, 4.21, 15.25], [1.8, 5.66, 16.43], [0.0, 2.07, 16.73], [-0.0, 4.37, 17.32], [-8.99, 7.53, 17.32], [1.8, 3.52, 17.91], [0.0, 6.25, 18.21], [-8.99, 7.7, 19.39], [-0.0, 4.11, 19.68], [-0.0, 0.09, 20.28], [1.8, 3.26, 20.28], [1.8, 5.56, 20.87], [-0.0, 1.97, 21.16], [1.77, 3.42, 22.37], [-0.01, 6.22, 22.67], [0.01, 2.21, 23.21], [1.79, 5.31, 23.17], [-8.96, 7.68, 23.9], [-0.05, 4.11, 24.12], [1.83, 5.46, 25.25], [-0.01, 2.0, 25.49], [-0.02, 4.31, 26.18], [-9.04, 7.44, 26.02], [1.75, 3.39, 26.86], [0.0, 6.27, 26.98], [-1.82, 5.76, 7.61], [-3.59, 2.26, 7.83], [-3.58, 4.58, 8.56], [-1.8, 1.31, 8.44], [-1.79, 3.7, 9.13], [-0.01, 6.44, 9.39], [-1.8, 1.54, 10.52], [-3.59, 4.3, 10.79], [0.0, 6.61, 11.44], [-1.8, 3.41, 11.38], [-1.8, 5.74, 12.01], [-3.6, 2.17, 12.29], [-1.8, 3.61, 13.47], [-0.0, 6.35, 13.77], [-3.6, 2.33, 14.36], [-1.8, 5.49, 14.36], [-1.8, 1.47, 14.95], [-3.6, 4.21, 15.25], [-1.8, 5.66, 16.43], [0.0, 8.39, 16.73], [-3.6, 4.37, 17.32], [-1.8, 1.21, 17.32], [-1.8, 3.52, 17.91], [-3.6, 6.25, 18.21], [-1.8, 1.38, 19.39], [-3.6, 4.11, 19.68], [-0.0, 6.42, 20.28], [-1.8, 3.26, 20.28], [-1.8, 5.56, 20.87], [0.0, 8.3, 21.16], [-1.77, 3.41, 22.36], [-3.59, 6.21, 22.65], [-3.59, 2.18, 23.2], [-1.8, 5.29, 23.22], [-1.79, 1.29, 23.85], [-3.57, 4.08, 24.04], [-1.9, 5.51, 25.33], [0.06, 8.35, 25.5], [-3.57, 4.23, 26.14], [1.84, 7.33, 26.0], [-1.75, 3.36, 26.93], [-3.92, 5.92, 27.21], [-5.15, 4.02, 52.87], [-3.97, 6.13, 50.75], [-0.38, 8.22, 50.76], [-2.8, 8.2, 49.2], [-2.78, 4.02, 49.19], [-5.19, 4.01, 47.62], [-1.59, 6.11, 47.62], [-0.39, 8.22, 45.24], [-3.99, 6.12, 45.24], [-2.79, 4.01, 42.87], [-2.79, 8.22, 42.87], [-1.59, 6.12, 41.32], [-5.19, 4.01, 41.32], [-0.39, 8.22, 39.77], [-3.99, 6.11, 39.77], [-2.79, 8.22, 37.39], [-2.79, 4.01, 37.39], [-5.19, 4.03, 35.09], [-1.62, 6.11, 35.09], [-3.99, 6.16, 33.43], [-0.43, 8.21, 33.46], [-2.81, 8.26, 31.91], [-6.45, 6.13, 31.98], [-5.09, 4.42, 29.62], [-8.74, 6.13, 52.87], [-7.56, 8.23, 50.75], [-3.98, 10.32, 50.76], [-6.39, 10.31, 49.2], [-6.37, 6.13, 49.19], [-8.78, 6.11, 47.62], [-5.19, 8.22, 47.62], [-3.99, 10.33, 45.24], [-7.58, 8.22, 45.24], [-6.38, 6.12, 42.87], [-6.38, 10.33, 42.87], [-5.19, 8.22, 41.32], [-8.78, 6.12, 41.32], [-3.99, 10.33, 39.77], [-7.59, 8.22, 39.77], [-6.38, 10.33, 37.39], [-6.38, 6.12, 37.39], [-8.8, 6.12, 35.12], [-5.2, 8.21, 35.11], [-7.61, 8.23, 33.48], [-4.01, 10.31, 33.48], [-6.44, 10.31, 32.03], [0.79, 1.86, 31.94], [-8.9, 5.78, 29.62], [-1.55, 1.91, 52.87], [-0.37, 4.02, 50.75], [3.21, 6.11, 50.76], [0.8, 6.1, 49.2], [0.82, 1.91, 49.19], [-1.59, 1.9, 47.62], [2.0, 4.01, 47.62], [3.21, 6.12, 45.24], [-0.39, 4.01, 45.24], [0.81, 1.9, 42.87], [0.81, 6.12, 42.87], [2.01, 4.01, 41.32], [-1.59, 1.9, 41.32], [3.2, 6.11, 39.77], [-0.39, 4.01, 39.77], [0.81, 6.12, 37.39], [0.81, 1.9, 37.39], [-1.61, 1.92, 35.1], [1.97, 3.99, 35.12], [-0.39, 4.01, 33.44], [3.17, 6.1, 33.51], [0.78, 6.09, 31.97], [-2.81, 4.02, 31.95], [-1.63, 1.87, 29.76]], "relaxed_positions_A": [[-9.01, 5.76, 7.61], [-7.19, 8.58, 7.83], [-7.17, 10.9, 8.56], [-5.4, 7.64, 8.44], [-5.39, 10.02, 9.13], [-7.2, 6.44, 9.39], [-5.4, 7.86, 10.52], [-7.19, 10.62, 10.79], [-7.19, 6.61, 11.44], [-5.39, 9.74, 11.38], [-8.99, 5.74, 12.01], [-7.19, 8.49, 12.29], [-5.39, 9.93, 13.47], [-7.19, 6.35, 13.77], [-7.19, 8.65, 14.36], [-8.99, 5.49, 14.36], [-5.39, 7.79, 14.95], [-7.19, 10.53, 15.25], [-8.99, 5.66, 16.43], [-7.19, 8.39, 16.73], [-7.19, 10.7, 17.32], [-5.39, 7.53, 17.32], [-5.39, 9.84, 17.91], [-7.19, 12.57, 18.21], [-5.39, 7.7, 19.39], [-7.19, 10.44, 19.68], [-7.19, 6.42, 20.28], [-5.39, 9.58, 20.28], [-8.99, 5.56, 20.87], [-7.19, 8.3, 21.16], [-5.4, 9.72, 22.35], [-7.19, 12.49, 22.64], [-7.16, 8.48, 23.27], [-5.39, 11.61, 23.21], [-5.39, 7.58, 23.86], [-7.18, 10.36, 24.13], [-8.98, 5.48, 25.27], [-7.18, 8.2, 25.57], [-7.18, 10.59, 26.21], [-5.38, 7.2, 26.17], [-5.41, 9.72, 26.86], [-7.2, 12.52, 27.03], [-5.41, 5.76, 7.61], [-3.59, 8.58, 7.83], [-7.17, 4.58, 8.56], [-1.8, 7.64, 8.44], [-5.39, 3.7, 9.13], [-3.6, 6.44, 9.39], [-1.8, 7.86, 10.52], [-7.19, 4.3, 10.79], [-3.59, 6.61, 11.44], [-5.39, 3.41, 11.38], [-5.39, 5.74, 12.01], [-3.6, 8.49, 12.29], [-5.39, 3.61, 13.47], [-3.6, 6.35, 13.77], [-3.6, 8.65, 14.36], [-5.39, 5.49, 14.36], [-1.8, 7.79, 14.95], [-3.6, 10.53, 15.25], [-5.39, 5.66, 16.43], [-3.6, 8.39, 16.73], [-7.19, 4.37, 17.32], [-1.8, 7.53, 17.32], [-5.39, 3.52, 17.91], [-7.19, 6.25, 18.21], [-1.8, 7.7, 19.39], [-3.6, 10.44, 19.68], [-3.6, 6.42, 20.28], [-5.39, 3.26, 20.28], [-5.39, 5.56, 20.87], [-3.6, 8.3, 21.16], [-5.39, 3.4, 22.35], [-7.19, 6.16, 22.64], [-3.61, 8.46, 23.26], [-5.39, 5.3, 23.18], [-1.78, 7.62, 23.89], [-3.64, 10.33, 24.12], [-5.42, 5.41, 25.23], [-3.6, 8.16, 25.59], [-3.63, 10.55, 26.19], [-1.7, 7.44, 26.09], [-5.39, 3.27, 26.83], [-7.15, 6.07, 27.08], [1.78, 5.76, 7.61], [0.0, 2.26, 7.83], [0.02, 4.58, 8.56], [-8.99, 7.64, 8.44], [1.8, 3.7, 9.13], [-0.01, 0.11, 9.39], [-8.99, 7.86, 10.52], [0.0, 4.3, 10.79], [0.0, 0.29, 11.44], [1.8, 3.41, 11.38], [1.8, 5.74, 12.01], [-0.0, 2.17, 12.29], [1.8, 3.61, 13.47], [0.0, 0.02, 13.77], [0.0, 2.33, 14.36], [1.8, 5.49, 14.36], [-8.99, 7.79, 14.95], [0.0, 4.21, 15.25], [1.8, 5.66, 16.43], [0.0, 2.07, 16.73], [0.0, 4.37, 17.32], [-8.99, 7.53, 17.32], [1.8, 3.52, 17.91], [0.0, 6.25, 18.21], [-8.99, 7.7, 19.39], [0.0, 4.11, 19.68], [0.0, 0.09, 20.28], [1.8, 3.26, 20.28], [1.8, 5.56, 20.87], [0.0, 1.97, 21.16], [1.77, 3.42, 22.37], [-0.0, 6.18, 22.64], [0.01, 2.2, 23.25], [1.8, 5.31, 23.2], [-8.98, 7.62, 23.86], [-0.05, 4.09, 24.14], [1.82, 5.46, 25.26], [0.01, 1.93, 25.49], [-0.01, 4.3, 26.22], [-8.99, 7.39, 26.04], [1.78, 3.34, 26.8], [0.01, 6.23, 26.97], [-1.82, 5.76, 7.61], [-3.59, 2.26, 7.83], [-3.58, 4.58, 8.56], [-1.8, 1.31, 8.44], [-1.79, 3.7, 9.13], [-0.01, 6.44, 9.39], [-1.8, 1.54, 10.52], [-3.59, 4.3, 10.79], [0.0, 6.61, 11.44], [-1.8, 3.41, 11.38], [-1.8, 5.74, 12.01], [-3.6, 2.17, 12.29], [-1.8, 3.61, 13.47], [0.0, 6.35, 13.77], [-3.6, 2.33, 14.36], [-1.8, 5.49, 14.36], [-1.8, 1.47, 14.95], [-3.6, 4.21, 15.25], [-1.8, 5.66, 16.43], [0.0, 8.39, 16.73], [-3.6, 4.37, 17.32], [-1.8, 1.21, 17.32], [-1.8, 3.52, 17.91], [-3.6, 6.25, 18.21], [-1.8, 1.38, 19.39], [-3.6, 4.11, 19.68], [0.0, 6.42, 20.28], [-1.8, 3.26, 20.28], [-1.8, 5.56, 20.87], [0.0, 8.3, 21.16], [-1.78, 3.42, 22.36], [-3.59, 6.19, 22.63], [-3.58, 2.19, 23.23], [-1.8, 5.31, 23.24], [-1.79, 1.28, 23.84], [-3.58, 4.08, 24.08], [-1.88, 5.51, 25.32], [0.04, 8.3, 25.5], [-3.59, 4.27, 26.17], [1.83, 7.33, 26.04], [-1.77, 3.34, 26.86], [-3.86, 6.02, 27.13], [-5.15, 4.04, 52.83], [-3.97, 6.15, 50.71], [-0.38, 8.24, 50.71], [-2.8, 8.23, 49.15], [-2.78, 4.05, 49.14], [-5.19, 4.03, 47.57], [-1.59, 6.14, 47.57], [-0.39, 8.25, 45.2], [-3.99, 6.14, 45.2], [-2.79, 4.03, 42.83], [-2.79, 8.25, 42.83], [-1.59, 6.14, 41.27], [-5.19, 4.03, 41.27], [-0.39, 8.25, 39.73], [-3.99, 6.14, 39.73], [-2.79, 8.25, 37.35], [-2.79, 4.03, 37.35], [-5.19, 4.04, 34.94], [-1.61, 6.14, 34.95], [-3.99, 6.18, 33.39], [-0.43, 8.23, 33.39], [-2.82, 8.26, 31.82], [-6.43, 6.17, 31.9], [-5.18, 4.25, 29.75], [-8.74, 6.15, 52.83], [-7.57, 8.26, 50.71], [-3.98, 10.35, 50.71], [-6.39, 10.34, 49.15], [-6.37, 6.15, 49.14], [-8.79, 6.14, 47.57], [-5.19, 8.25, 47.57], [-3.99, 10.35, 45.2], [-7.58, 8.25, 45.2], [-6.38, 6.14, 42.83], [-6.38, 10.35, 42.83], [-5.19, 8.25, 41.27], [-8.78, 6.14, 41.27], [-3.99, 10.35, 39.73], [-7.59, 8.25, 39.73], [-6.38, 10.35, 37.35], [-6.38, 6.14, 37.35], [-8.8, 6.14, 34.97], [-5.2, 8.24, 34.96], [-7.61, 8.26, 33.42], [-4.02, 10.34, 33.41], [-6.43, 10.33, 31.89], [0.78, 1.92, 31.86], [-8.87, 6.03, 29.74], [-1.55, 1.93, 52.83], [-0.37, 4.04, 50.71], [3.21, 6.13, 50.71], [0.8, 6.12, 49.15], [0.82, 1.94, 49.14], [-1.59, 1.92, 47.57], [2.0, 4.03, 47.57], [3.21, 6.14, 45.2], [-0.39, 4.03, 45.2], [0.81, 1.92, 42.83], [0.81, 6.14, 42.83], [2.01, 4.03, 41.27], [-1.59, 1.92, 41.27], [3.2, 6.14, 39.73], [-0.39, 4.03, 39.73], [0.81, 6.14, 37.35], [0.81, 1.92, 37.35], [-1.61, 1.93, 34.95], [1.98, 4.02, 34.97], [-0.4, 4.04, 33.4], [3.17, 6.12, 33.42], [0.77, 6.11, 31.87], [-2.8, 4.04, 31.87], [-1.65, 1.9, 29.78]], "largest_force_eV_per_A": 0.049}, "notes_on_the_results": {"warnings": ["In r²SCAN's narrower gaps the two crystals' bands overlap, so charge that passes between them may make the offsets too small."]}, "run_times": ["structure search with the learned potential PET-MAD and D3 (240 atoms): 795 s on 16 vCPUs (AMD EPYC).", "r²SCAN+rVV10 potentials and edges of a bulk crystal in our DFT code, 2 runs (4 to 6 atoms): 4 to 6 s each on 16 vCPUs (AMD EPYC).", "HSE06 band edges of a bulk crystal in our DFT code (6 atoms): 6 s on 16 vCPUs (AMD EPYC).", "HSE06 band edges of a bulk crystal in our DFT code (4 atoms): 20 s on 16 vCPUs (AMD EPYC).", "r²SCAN+rVV10 relaxation of a slab in our DFT code, 3 runs (72 to 240 atoms): 119 to 1,136 s each on 16 vCPUs (AMD EPYC).", "r²SCAN+rVV10 single point of a slab in our DFT code, 3 runs (72 to 240 atoms): 173 to 596 s each on 16 vCPUs (AMD EPYC)."]}